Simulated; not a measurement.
{"material": "I-42d CuAlSe₂(110) on R-3m Ba₃V₂O₈(01-12)", "family": "junctions of semiconductors and insulators", "design": {"substrate": "Ba3V2O8", "film": "CuAlSe2", "fit": 1}, "method": "One abrupt interface between two stoichiometric slabs in vacuum, at 0 K, with the film strained to the substrate. Indices are on the axes of each space group's standard setting. Each crystal was relaxed beforehand in r²SCAN+rVV10 in VASP. The learned potential PET-MAD ranked its faces and endings, and with D3 chose the arrangement, and but for magnetic metals and some other magnets set the film's thinning and inner displacements and each slab's far face, which DFT holds as they are. r²SCAN+rVV10 in our DFT code (PAW, 480 eV, dipole correction) relaxed up to 6 Å on each side of the interface, and the same atoms of each slab alone, for up to three pairs of endings. The values are those of the pair with the highest work of separation less the cost of its two cuts, which is the potential's less what the bare slabs gain in DFT. Band edges are those of the unstrained bulk crystals in HSE06, plus any spin–orbit shift from r²SCAN in VASP, lined up by the atoms' potentials in each slab's middle, and followed to the interface along any field there.", "check_against_measurements": {"summary": "The valence offsets were compared with published measurements on 103 pairs, whatever face was measured, and the conduction offsets on 40, many of them derived from measured gaps. They were 0.91 and 0.93 eV off (root mean square). Half of the valence offsets were within 0.38 eV, but 19 missed by over 1 eV, and the worst by 3.9 eV. Sorted afterwards, those with a face that is said to be made neutral by a partly filled plane, or with a warning of a field, did no better than predicting no change, and those with a gap of over 6 eV were about 1.2 eV off. The work and the dipole are unchecked. About a fifth of the library was added after this comparison: most of its magnets, ordered alloys and semimetals, every crystal of over 24 atoms, and those with Pr, Nd or a noble gas.", "properties": {"valence offset": {"bar": "missed, with a mean error in a change of 0.92 eV, against a bar of 0.35 and 1.76 for predicting no change", "least_change_taken_as_resolved": "0.95 eV"}, "conduction offset": {"bar": "missed, with a mean error in a change of 0.70 eV, against a bar of 0.35 and 1.42 for predicting no change", "least_change_taken_as_resolved": "0.95 eV"}}}, "known_limit": "Our DFT code often warns that a k-mesh, which is shifted off Γ, lacks the crystal's symmetry. For 107 bulk crystals with that warning, the HSE06 gaps were within 0.1 eV of VASP's. Its effect on the slabs is untested.", "warnings": ["Nothing tests how far the two crystals would react in time, or whether this interface could be grown. Other faces, endings or oxygen contents can give very different values."], "substrate": {"formula": "Ba3V2O8", "space_group": "R-3m", "lattice_lengths_A": [5.751, 5.751, 21.286], "face": "(01-12)", "cells_in_the_ending": 1, "outer_planes_before_relaxing": "BaO, O at 0.5 Å, V at 1.2 Å, BaO₄ at 2.1 Å", "on_the_relaxed_bare_face": "each element's outermost atom lies at a depth of 0.0 Å for O, 0.5 Å for Ba and 1.3 Å for V", "hse06_gap_eV": 5.34, "r2scan_rvv10_gap_without_spin_orbit_coupling_eV": 4.16, "spin_orbit_coupling_included": true, "bare_ionisation_energy_eV": 6.83, "bare_electron_affinity_eV": 1.49}, "film": {"formula": "CuAlSe2", "space_group": "I-42d", "lattice_lengths_A": [5.575, 5.575, 11.013], "face": "(110)", "cells_in_the_ending": 1, "outer_planes_before_relaxing": "CuAlSe₂, CuAlSe₂ at 2.0 Å", "on_the_relaxed_bare_face": "each element's outermost atom lies at a depth of 0.0 Å for Se, 1.0 Å for Cu and 1.1 Å for Al", "note": "The lattice lengths are the unstrained crystal's, and the bare levels the strained film's.", "hse06_gap_eV": 2.31, "r2scan_rvv10_gap_without_spin_orbit_coupling_eV": 1.52, "spin_orbit_coupling_included": true, "bare_ionisation_energy_eV": 6.08, "bare_electron_affinity_eV": 3.77}, "fit": "2 cells of CuAlSe₂(110) on 2 of Ba₃V₂O₈(01-12), with [1-10] along [01-1-1], in 90.1 Å² and 200 atoms; the film is strained by +4.4% and −0.7% in the plane and −1.9% along its normal", "values": {"valence_offset_eV": 3.16, "conduction_offset_eV": 0.13, "work_of_separation_J_per_m2": 1.08, "shortest_distance_across_A": 1.78, "interface_dipole_eV": 2.41, "alignment": "between types I and II, as the two conduction edges are nearly level"}, "standard_errors": {}, "definitions": {"valence_offset_eV": "The film's valence edge less the substrate's.", "conduction_offset_eV": "The film's conduction edge less the substrate's.", "work_of_separation_J_per_m2": "The energy to part the interface into two relaxed slabs, with the film still strained.", "shortest_distance_across_A": "The shortest distance between an atom of the substrate and one of the film.", "interface_dipole_eV": "How far joining raises the film's levels against the substrate's, from where a common vacuum level puts them."}, "search": ["the learned potential PET-MAD, with D3's dispersion, relaxed 32 placings, and has a work of separation of 1.13 J/m² for this one", "Ba₃V₂O₈ ends, before relaxing and in one cell of its face, in BaO, O at 0.5 Å, V at 1.2 Å, BaO₄ at 2.1 Å", "CuAlSe₂ ends, before relaxing and in one cell of its face, in CuAlSe₂, CuAlSe₂ at 2.0 Å"], "other_endings": [], "bonding": "shortest distance across 1.78 Å (Al–O, the film's atom first); contacts within 1.17 times their covalent radii and 0.7 Å of both atoms' shortest: Al–O 2.2 per nm² at 1.78 Å, Cu–O 2.2 per nm² at 2.04–2.18 Å, Se–Ba 4.4 per nm² at 3.10–3.27 Å", "structure": {"cell_A": [[0.0, 7.834, 0.0], [-11.502, 0.0, 0.0], [0.0, 0.0, 56.0]], "symbols": "O Ba O V O O Ba O O V O Ba O O Ba O V O O Ba O O V O Ba O O Ba O V O O Ba O O V O Ba O O Ba O V O O Ba O O V O Ba O O Ba O V O O Ba O O V O Ba O O Ba O V O O Ba O O V O Ba O O Ba O V O O Ba O O V O Ba O O Ba O V O O Ba O O V O Ba O Se Cu Al Se Se Cu Al Se Se Cu Al Se Se Cu Al Se Se Cu Al Se Se Cu Al Se Se Cu Al Se Se Cu Al Se Se Cu Al Se Se Cu Al Se Se Cu Al Se Se Cu Al Se Se Cu Al Se Se Cu Al Se Se Cu Al Se Se Cu Al Se Se Cu Al Se Se Cu Al Se Se Cu Al Se Se Cu Al Se Se Cu Al Se Se Cu Al Se Se Cu Al Se Se Cu Al Se", "substrate_atoms": 104, "positions_from_the_learned_potential_A": [[-5.76, 6.18, 7.5], [-2.88, 5.49, 8.07], [-5.78, 1.03, 8.31], [-5.76, 7.28, 8.79], [-4.29, 3.85, 9.6], [-1.46, 3.85, 9.61], [-2.87, 1.53, 9.83], [-1.45, 7.01, 9.76], [-4.3, 7.02, 9.74], [-5.75, 3.64, 10.48], [-11.5, 2.11, 11.24], [-2.87, 5.39, 11.59], [-5.75, 4.82, 11.73], [-2.88, 0.28, 12.16], [-5.75, 7.56, 12.32], [-2.87, 3.01, 12.66], [-2.88, 1.48, 13.38], [-1.48, 5.93, 14.08], [-4.27, 5.93, 14.08], [-5.75, 3.61, 14.22], [-4.27, 1.3, 14.36], [-1.48, 1.3, 14.36], [-2.88, 5.74, 15.05], [-2.88, 4.2, 15.78], [-0.0, 7.49, 16.07], [-2.88, 6.95, 16.27], [-5.75, 2.38, 16.68], [-2.88, 1.84, 16.88], [-5.75, 5.14, 17.17], [-5.75, 3.59, 17.89], [-4.35, 0.2, 18.59], [-1.4, 0.2, 18.59], [-2.88, 5.72, 18.73], [-1.4, 3.41, 18.87], [-4.35, 3.41, 18.87], [-5.75, 0.02, 19.56], [-11.46, 6.31, 20.27], [-2.87, 1.75, 20.59], [-5.8, 1.2, 20.82], [-2.86, 4.46, 21.2], [-5.74, 3.95, 21.32], [-2.86, 7.21, 21.55], [-2.85, 5.73, 22.36], [-1.51, 2.03, 23.32], [-4.26, 2.11, 23.19], [-5.9, 7.75, 23.21], [-4.31, 5.59, 23.26], [-1.39, 5.58, 23.24], [-2.94, 1.94, 24.24], [-3.19, 0.45, 25.21], [-0.12, 3.94, 24.84], [-2.98, 3.29, 25.25], [-0.01, 6.18, 7.5], [-8.63, 5.49, 8.07], [-0.03, 1.03, 8.31], [-0.01, 7.28, 8.79], [-10.04, 3.85, 9.6], [-7.21, 3.85, 9.61], [-8.62, 1.53, 9.83], [-7.2, 7.01, 9.76], [-10.05, 7.02, 9.74], [-11.5, 3.64, 10.48], [-5.75, 2.11, 11.24], [-8.62, 5.39, 11.59], [-0.0, 4.82, 11.73], [-8.63, 0.28, 12.16], [-11.5, 7.56, 12.32], [-8.62, 3.01, 12.66], [-8.63, 1.48, 13.38], [-7.23, 5.93, 14.08], [-10.03, 5.93, 14.08], [0.0, 3.61, 14.22], [-10.03, 1.3, 14.36], [-7.23, 1.3, 14.36], [-8.63, 5.74, 15.05], [-8.63, 4.2, 15.78], [-5.75, 7.49, 16.07], [-8.63, 6.95, 16.27], [0.0, 2.38, 16.68], [-8.63, 1.84, 16.88], [-11.5, 5.14, 17.17], [0.0, 3.59, 17.89], [-10.1, 0.2, 18.59], [-7.15, 0.2, 18.59], [-8.63, 5.72, 18.73], [-7.15, 3.41, 18.87], [-10.1, 3.41, 18.87], [0.0, 0.02, 19.56], [-5.77, 6.3, 20.26], [-8.62, 1.76, 20.56], [-11.49, 1.21, 20.81], [-8.6, 4.51, 21.16], [-11.49, 3.96, 21.3], [-8.58, 7.26, 21.85], [-8.59, 5.65, 22.44], [-7.25, 2.28, 23.46], [-9.99, 2.33, 23.11], [-11.29, 7.75, 23.19], [-10.05, 5.42, 23.3], [-7.14, 5.39, 23.29], [-8.75, 2.14, 24.25], [-8.96, 0.6, 24.9], [-5.49, 4.02, 24.91], [-9.03, 3.41, 25.49], [-4.07, 7.83, 48.5], [-5.05, 1.86, 47.52], [-4.96, 6.01, 47.43], [-9.75, 0.02, 48.11], [-1.27, 1.83, 46.27], [-2.96, 7.7, 46.41], [-8.32, 7.77, 46.22], [-1.25, 5.88, 46.19], [-9.78, 7.8, 44.28], [-5.48, 5.83, 44.42], [-5.49, 1.97, 44.32], [-4.08, 7.83, 44.27], [-1.15, 5.85, 42.37], [-8.33, 7.81, 42.36], [-2.58, 7.81, 42.36], [-1.15, 1.93, 42.36], [-4.03, 7.8, 40.44], [-5.46, 1.93, 40.43], [-5.45, 5.85, 40.43], [-9.78, 7.81, 40.43], [-1.15, 1.94, 38.5], [-2.58, 7.81, 38.49], [-8.33, 7.81, 38.5], [-1.15, 5.84, 38.49], [-9.78, 7.8, 36.57], [-5.46, 5.85, 36.56], [-5.45, 1.93, 36.56], [-4.03, 7.81, 36.56], [-1.15, 5.85, 34.64], [-8.33, 7.81, 34.63], [-2.58, 7.81, 34.63], [-1.15, 1.93, 34.63], [-4.03, 7.8, 32.7], [-5.46, 1.93, 32.7], [-5.45, 5.85, 32.7], [-9.78, 7.81, 32.69], [-1.22, 1.93, 30.84], [-2.65, 7.78, 30.69], [-8.33, 7.79, 30.75], [-1.16, 5.87, 30.79], [-9.75, 7.82, 28.82], [-5.59, 5.87, 28.68], [-5.41, 1.9, 28.94], [-4.05, 7.78, 28.73], [-1.3, 5.91, 27.0], [-2.3, 3.64, 27.31], [-2.53, 0.18, 26.82], [-0.84, 1.78, 27.02], [-9.82, 3.91, 48.5], [-10.8, 5.78, 47.52], [-10.71, 2.09, 47.43], [-4.0, 3.94, 48.11], [-7.02, 5.75, 46.27], [-8.71, 3.78, 46.41], [-2.57, 3.85, 46.22], [-7.0, 1.96, 46.19], [-4.03, 3.88, 44.28], [-11.23, 1.92, 44.42], [-11.24, 5.88, 44.32], [-9.83, 3.91, 44.27], [-6.91, 1.94, 42.37], [-2.58, 3.89, 42.36], [-8.33, 3.89, 42.36], [-6.9, 5.84, 42.36], [-9.78, 3.88, 40.44], [-11.21, 5.85, 40.43], [-11.2, 1.93, 40.43], [-4.03, 3.89, 40.43], [-6.91, 5.85, 38.5], [-8.33, 3.89, 38.49], [-2.58, 3.89, 38.5], [-6.9, 1.93, 38.49], [-4.03, 3.88, 36.57], [-11.21, 1.93, 36.56], [-11.2, 5.85, 36.56], [-9.78, 3.89, 36.56], [-6.91, 1.94, 34.64], [-2.58, 3.89, 34.63], [-8.33, 3.89, 34.63], [-6.9, 5.84, 34.63], [-9.78, 3.88, 32.7], [-11.21, 5.85, 32.7], [-11.2, 1.93, 32.7], [-4.03, 3.89, 32.69], [-6.88, 5.86, 30.76], [-8.34, 3.92, 30.73], [-2.58, 3.92, 30.74], [-6.93, 1.93, 30.81], [-4.09, 3.92, 28.85], [-11.15, 1.92, 29.05], [-11.25, 5.92, 28.83], [-9.85, 3.95, 28.85], [-6.83, 1.94, 27.07], [-8.38, 0.06, 26.78], [-8.29, 3.89, 27.02], [-7.08, 5.91, 26.84]], "relaxed_positions_A": [[-5.76, 6.18, 7.5], [-2.88, 5.49, 8.07], [-5.78, 1.03, 8.31], [-5.76, 7.28, 8.79], [-4.29, 3.85, 9.6], [-1.46, 3.85, 9.61], [-2.87, 1.53, 9.83], [-1.45, 7.01, 9.76], [-4.3, 7.02, 9.74], [-5.75, 3.64, 10.48], [-11.5, 2.11, 11.24], [-2.87, 5.39, 11.59], [-5.75, 4.82, 11.73], [-2.88, 0.28, 12.16], [-5.75, 7.56, 12.32], [-2.87, 3.01, 12.66], [-2.88, 1.48, 13.38], [-1.48, 5.93, 14.08], [-4.27, 5.93, 14.08], [-5.75, 3.61, 14.22], [-4.27, 1.3, 14.36], [-1.48, 1.3, 14.36], [-2.88, 5.74, 15.05], [-2.88, 4.2, 15.78], [0.0, 7.49, 16.07], [-2.88, 6.95, 16.27], [-5.75, 2.38, 16.68], [-2.88, 1.84, 16.88], [-5.75, 5.14, 17.17], [-5.75, 3.59, 17.89], [-4.35, 0.2, 18.59], [-1.4, 0.2, 18.59], [-2.88, 5.72, 18.73], [-1.4, 3.41, 18.87], [-4.35, 3.41, 18.87], [-5.75, 0.02, 19.56], [-11.45, 6.3, 20.24], [-2.87, 1.75, 20.62], [-5.79, 1.19, 20.84], [-2.87, 4.43, 21.2], [-5.75, 3.95, 21.36], [-2.82, 7.17, 21.43], [-2.85, 5.73, 22.32], [-1.53, 2.03, 23.26], [-4.28, 2.15, 23.16], [-5.96, 7.8, 23.32], [-4.31, 5.65, 23.22], [-1.39, 5.59, 23.21], [-2.95, 1.97, 24.21], [-3.24, 0.49, 25.18], [-0.13, 3.96, 24.84], [-2.96, 3.33, 25.2], [-0.01, 6.18, 7.5], [-8.63, 5.49, 8.07], [-0.03, 1.03, 8.31], [-0.01, 7.28, 8.79], [-10.04, 3.85, 9.6], [-7.21, 3.85, 9.61], [-8.62, 1.53, 9.83], [-7.2, 7.01, 9.76], [-10.05, 7.02, 9.74], [-11.5, 3.64, 10.48], [-5.75, 2.11, 11.24], [-8.62, 5.39, 11.59], [0.0, 4.82, 11.73], [-8.63, 0.28, 12.16], [-11.5, 7.56, 12.32], [-8.62, 3.01, 12.66], [-8.63, 1.48, 13.38], [-7.23, 5.93, 14.08], [-10.03, 5.93, 14.08], [0.0, 3.61, 14.22], [-10.03, 1.3, 14.36], [-7.23, 1.3, 14.36], [-8.63, 5.74, 15.05], [-8.63, 4.2, 15.78], [-5.75, 7.49, 16.07], [-8.63, 6.95, 16.27], [0.0, 2.38, 16.68], [-8.63, 1.84, 16.88], [-11.5, 5.14, 17.17], [0.0, 3.59, 17.89], [-10.1, 0.2, 18.59], [-7.15, 0.2, 18.59], [-8.63, 5.72, 18.73], [-7.15, 3.41, 18.87], [-10.1, 3.41, 18.87], [0.0, 0.02, 19.56], [-5.77, 6.29, 20.21], [-8.62, 1.76, 20.6], [-11.48, 1.2, 20.81], [-8.6, 4.5, 21.15], [-11.49, 3.96, 21.32], [-8.59, 7.26, 21.81], [-8.59, 5.65, 22.42], [-7.26, 2.34, 23.36], [-10.01, 2.36, 23.08], [-11.27, 7.77, 23.23], [-10.04, 5.44, 23.29], [-7.14, 5.41, 23.28], [-8.74, 2.19, 24.21], [-8.9, 0.62, 24.83], [-5.44, 4.09, 24.95], [-9.04, 3.44, 25.46], [-4.09, 7.86, 48.48], [-5.08, 1.89, 47.5], [-4.99, 6.04, 47.41], [-9.77, 0.05, 48.09], [-1.29, 1.86, 46.25], [-2.99, 7.73, 46.39], [-8.34, 7.8, 46.2], [-1.27, 5.91, 46.17], [-9.8, 7.83, 44.25], [-5.5, 5.86, 44.4], [-5.51, 1.99, 44.3], [-4.1, 7.86, 44.25], [-1.18, 5.88, 42.35], [-8.35, 7.84, 42.34], [-2.6, 7.84, 42.34], [-1.17, 1.95, 42.34], [-4.05, 7.83, 40.42], [-5.48, 1.96, 40.41], [-5.47, 5.88, 40.41], [-9.8, 7.84, 40.4], [-1.18, 1.97, 38.48], [-2.6, 7.84, 38.47], [-8.35, 7.84, 38.48], [-1.17, 5.87, 38.47], [-9.8, 7.83, 36.55], [-5.48, 5.88, 36.54], [-5.47, 1.96, 36.54], [-4.05, 7.84, 36.54], [-1.18, 5.88, 34.62], [-8.35, 7.84, 34.61], [-2.6, 7.84, 34.61], [-1.17, 1.95, 34.61], [-4.05, 7.83, 32.68], [-5.48, 1.96, 32.68], [-5.47, 5.88, 32.67], [-9.8, 7.84, 32.67], [-1.23, 1.96, 30.8], [-2.65, 7.81, 30.69], [-8.35, 7.81, 30.73], [-1.18, 5.89, 30.76], [-9.76, 7.83, 28.78], [-5.58, 5.89, 28.68], [-5.43, 1.91, 28.91], [-4.06, 7.8, 28.7], [-1.31, 5.95, 26.95], [-2.33, 3.68, 27.26], [-2.56, 0.21, 26.8], [-0.87, 1.8, 26.99], [-9.84, 3.94, 48.48], [-10.83, 5.81, 47.5], [-10.74, 2.12, 47.41], [-4.02, 3.97, 48.09], [-7.04, 5.77, 46.25], [-8.74, 3.81, 46.39], [-2.59, 3.88, 46.2], [-7.02, 1.99, 46.17], [-4.05, 3.91, 44.25], [-11.25, 1.94, 44.4], [-11.26, 5.91, 44.3], [-9.85, 3.94, 44.25], [-6.93, 1.97, 42.35], [-2.6, 3.92, 42.34], [-8.35, 3.92, 42.34], [-6.92, 5.87, 42.34], [-9.8, 3.91, 40.42], [-11.23, 5.88, 40.41], [-11.22, 1.96, 40.41], [-4.05, 3.92, 40.4], [-6.93, 5.88, 38.48], [-8.35, 3.92, 38.47], [-2.6, 3.92, 38.48], [-6.92, 1.95, 38.47], [-4.05, 3.91, 36.55], [-11.23, 1.96, 36.54], [-11.22, 5.88, 36.54], [-9.8, 3.92, 36.54], [-6.93, 1.97, 34.62], [-2.6, 3.92, 34.61], [-8.35, 3.92, 34.61], [-6.92, 5.87, 34.61], [-9.8, 3.91, 32.68], [-11.23, 5.88, 32.68], [-11.22, 1.96, 32.67], [-4.05, 3.92, 32.67], [-6.9, 5.88, 30.74], [-8.35, 3.94, 30.73], [-2.6, 3.95, 30.74], [-6.95, 1.95, 30.77], [-4.1, 3.93, 28.82], [-11.16, 1.93, 29.03], [-11.26, 5.94, 28.81], [-9.87, 3.95, 28.82], [-6.83, 1.96, 27.0], [-8.42, 0.08, 26.74], [-8.3, 3.91, 27.0], [-7.09, 5.94, 26.82]], "largest_force_eV_per_A": 0.046}, "run_times": ["structure search with the learned potential PET-MAD and D3 (200 atoms): 580 s on 16 vCPUs (Intel Xeon).", "r²SCAN+rVV10 potentials and edges of a bulk crystal in our DFT code, 2 runs (8 to 13 atoms): 6 to 7 s each on 16 vCPUs (AMD EPYC).", "HSE06 band edges of a bulk crystal in our DFT code, 2 runs (8 to 13 atoms): 10 to 21 s each on 16 vCPUs (AMD EPYC).", "r²SCAN+rVV10 relaxation of a slab in our DFT code, 3 runs (96 to 200 atoms): 124 to 2,094 s each on 16 vCPUs (AMD EPYC, Intel Xeon).", "r²SCAN+rVV10 single point of a slab in our DFT code, 3 runs (96 to 200 atoms): 69 to 787 s each on 16 vCPUs (AMD EPYC, Intel Xeon)."]}